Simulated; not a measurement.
{"formula": "V23C6", "space_group": "Fm-3m", "property": "phonon spectrum", "method": {"name": "harmonic phonons by finite displacements in r²SCAN", "program": "The DFT code for the forces and phonopy 4.13 for the interpolation, with our own scripts for the force constants and sums", "known_error": "In our tests on crystals that r²SCAN makes magnetic metals, the highest optical frequency at Γ, without any longitudinal shift, was typically 4% from the measured one and at worst 19% (12 crystals), but it gave a stable ferromagnet (hcp Co) a large imaginary mode in two programs."}, "notes": ["The force constants are from frozen waves at 3 distinct wavevectors, on a superlattice that is at least 15 Å across.", "The electrons are smeared by 0.15 eV, which weakens any anomaly that comes from the Fermi surface.", "The sums over the modes are given whether or not the crystal survives to each temperature, and leave out anharmonicity, thermal expansion, the electrons' part and the spins' part.", "The k-points can move a metal's low modes far: in our tests a denser mesh raised one by half in one metal, and made a large imaginary one real in another.", "The spectrum is that of this magnetic state, and weak moments that the real metal lacks could hide an instability.", "An instability that the Fermi surface causes between the calculated wavevectors could be missed, as could a weak one to a uniform strain.", "The Debye temperature is that of a Debye spectrum with the same mean frequency, and can lie far from the usual one, which rests on the sound waves.", "The dispersion's lines are in the reciprocal axes of the conventional cell, and run from Γ up to the wave that doubles the primitive cell. A point with * is interpolated, which is least sure for the lowest branches, and can make a real mode imaginary."], "caution": "Some of these results are doubtful; see the notes after them.", "structure": {"cell": {"a": 10.955}, "sites": [["V", "4a", 0, 0, 0], ["V", "8c", 0.25, 0.25, 0.25], ["V", "32f", 0.3852, 0.3852, 0.3852], ["V", "48h", 0, 0.172, 0.172], ["C", "24e", 0.274, 0, 0]], "relaxed_in": "r²SCAN", "starting_structure": "a guess, made by putting other elements into another crystal's structure, and relaxing or resizing it with learned potentials"}, "values": {"has_imaginary_modes": false, "highest_frequency_cm-1": 599, "optical_frequencies_at_gamma_cm-1": [128, 128, 128, 143, 162, 162, 162, 173, 173, 173, 183, 183, 194, 194, 194, 194, 194, 198, 198, 198, 209, 209, 209, 220, 220, 220, 222, 222, 222, 264, 264, 265, 265, 265, 267, 268, 268, 268, 278, 281, 283, 283, 301, 301, 301, 302, 302, 302, 303, 303, 303, 305, 305, 305, 306, 306, 306, 316, 316, 316, 328, 328, 328, 352, 372, 372, 487, 507, 507, 507, 536, 536, 571, 571, 571, 586, 586, 586, 588, 588, 588, 594, 594, 594], "frequencies_at_zone_boundary_cm-1": {"L": [92, 92, 96, 96, 112, 140, 140, 148, 152, 174, 174, 174, 176, 176, 180, 186, 186, 192, 192, 199, 202, 207, 207, 215, 217, 218, 218, 225, 225, 227, 243, 243, 246, 248, 248, 257, 260, 260, 261, 269, 269, 273, 273, 277, 286, 286, 288, 295, 295, 296, 299, 305, 305, 305, 309, 309, 314, 314, 314, 318, 318, 323, 326, 326, 346, 346, 351, 358, 358, 501, 501, 522, 522, 525, 525, 572, 578, 578, 579, 579, 586, 586, 591, 591, 594, 594, 597], "X": [105, 105, 107, 110, 110, 134, 136, 147, 147, 147, 147, 153, 184, 184, 185, 186, 186, 187, 188, 192, 209, 213, 214, 214, 216, 218, 226, 233, 233, 238, 246, 246, 246, 246, 254, 256, 258, 259, 268, 275, 275, 277, 278, 278, 278, 279, 282, 289, 295, 295, 295, 296, 296, 305, 310, 312, 312, 314, 314, 318, 320, 336, 340, 340, 340, 342, 342, 354, 363, 508, 511, 511, 516, 522, 534, 571, 571, 574, 575, 584, 588, 588, 588, 589, 589, 599, 599]}, "dispersion_cm-1": {"(ζ, 0, 0)": {"ζ = 0": [0, 0, 0, 128, 128, 128, 143, 162, 162, 162, 173, 173, 173, 183, 183, 194, 194, 194, 194, 194, 198, 198, 198, 209, 209, 209, 220, 220, 220, 222, 222, 222, 264, 264, 265, 265, 265, 267, 268, 268, 268, 278, 281, 283, 283, 301, 301, 301, 302, 302, 302, 303, 303, 303, 305, 305, 305, 306, 306, 306, 316, 316, 316, 328, 328, 328, 352, 372, 372, 487, 507, 507, 507, 536, 536, 571, 571, 571, 586, 586, 586, 588, 588, 588, 594, 594, 594], "ζ = 1/2*": [65, 65, 103, 120, 120, 135, 141, 146, 151, 151, 164, 169, 169, 180, 185, 187, 190, 190, 195, 195, 199, 206, 206, 209, 211, 223, 223, 225, 225, 233, 237, 237, 252, 252, 255, 258, 259, 265, 266, 276, 276, 276, 278, 279, 285, 285, 286, 291, 291, 300, 300, 300, 300, 305, 310, 310, 311, 312, 315, 315, 317, 329, 330, 330, 335, 335, 347, 361, 368, 495, 509, 509, 514, 529, 535, 572, 572, 573, 581, 586, 586, 588, 589, 589, 589, 597, 597], "ζ = 1": [105, 105, 107, 110, 110, 134, 136, 147, 147, 147, 147, 153, 184, 184, 185, 186, 186, 187, 188, 192, 209, 213, 214, 214, 216, 218, 226, 233, 233, 238, 246, 246, 246, 246, 254, 256, 258, 259, 268, 275, 275, 277, 278, 278, 278, 279, 282, 289, 295, 295, 295, 296, 296, 305, 310, 312, 312, 314, 314, 318, 320, 336, 340, 340, 340, 342, 342, 354, 363, 508, 511, 511, 516, 522, 534, 571, 571, 574, 575, 584, 588, 588, 588, 589, 589, 599, 599]}, "(ζ, ζ, 0)": {"ζ = 0": [0, 0, 0, 128, 128, 128, 143, 162, 162, 162, 173, 173, 173, 183, 183, 194, 194, 194, 194, 194, 198, 198, 198, 209, 209, 209, 220, 220, 220, 222, 222, 222, 264, 264, 265, 265, 265, 267, 268, 268, 268, 278, 281, 283, 283, 301, 301, 301, 302, 302, 302, 303, 303, 303, 305, 305, 305, 306, 306, 306, 316, 316, 316, 328, 328, 328, 352, 372, 372, 487, 507, 507, 507, 536, 536, 571, 571, 571, 586, 586, 586, 588, 588, 588, 594, 594, 594], "ζ = 1/2*": [79, 85, 112, 112, 113, 135, 139, 144, 153, 157, 159, 161, 180, 184, 186, 187, 189, 192, 192, 198, 202, 204, 207, 211, 218, 221, 226, 226, 231, 236, 241, 241, 241, 247, 253, 254, 256, 260, 263, 268, 273, 279, 280, 281, 284, 285, 289, 290, 293, 294, 301, 301, 304, 305, 307, 307, 312, 313, 315, 319, 321, 321, 326, 336, 341, 346, 348, 357, 362, 499, 508, 512, 521, 526, 531, 572, 573, 577, 578, 582, 587, 588, 589, 591, 593, 596, 596], "ζ = 1": [105, 105, 107, 110, 110, 134, 136, 147, 147, 147, 147, 153, 184, 184, 185, 186, 186, 187, 188, 192, 209, 213, 214, 214, 216, 218, 226, 233, 233, 238, 246, 246, 246, 246, 254, 256, 258, 259, 268, 275, 275, 277, 278, 278, 278, 279, 282, 289, 295, 295, 295, 296, 296, 305, 310, 312, 312, 314, 314, 318, 320, 336, 340, 340, 340, 342, 342, 354, 363, 508, 511, 511, 516, 522, 534, 571, 571, 574, 575, 584, 588, 588, 588, 589, 589, 599, 599]}, "(ζ, ζ, ζ)": {"ζ = 0": [0, 0, 0, 128, 128, 128, 143, 162, 162, 162, 173, 173, 173, 183, 183, 194, 194, 194, 194, 194, 198, 198, 198, 209, 209, 209, 220, 220, 220, 222, 222, 222, 264, 264, 265, 265, 265, 267, 268, 268, 268, 278, 281, 283, 283, 301, 301, 301, 302, 302, 302, 303, 303, 303, 305, 305, 305, 306, 306, 306, 316, 316, 316, 328, 328, 328, 352, 372, 372, 487, 507, 507, 507, 536, 536, 571, 571, 571, 586, 586, 586, 588, 588, 588, 594, 594, 594], "ζ = 1/4*": [53, 53, 100, 119, 119, 124, 145, 152, 152, 156, 170, 170, 176, 176, 184, 193, 193, 194, 194, 195, 198, 204, 204, 213, 213, 213, 218, 218, 224, 227, 239, 239, 251, 253, 253, 263, 263, 263, 270, 270, 273, 279, 279, 279, 282, 287, 288, 288, 296, 296, 299, 303, 306, 307, 307, 311, 313, 313, 315, 315, 316, 321, 321, 329, 336, 336, 350, 366, 366, 492, 506, 512, 512, 533, 533, 572, 573, 573, 583, 583, 587, 587, 590, 590, 594, 594, 595], "ζ = 1/2": [92, 92, 96, 96, 112, 140, 140, 148, 152, 174, 174, 174, 176, 176, 180, 186, 186, 192, 192, 199, 202, 207, 207, 215, 217, 218, 218, 225, 225, 227, 243, 243, 246, 248, 248, 257, 260, 260, 261, 269, 269, 273, 273, 277, 286, 286, 288, 295, 295, 296, 299, 305, 305, 305, 309, 309, 314, 314, 314, 318, 318, 323, 326, 326, 346, 346, 351, 358, 358, 501, 501, 522, 522, 525, 525, 572, 578, 578, 579, 579, 586, 586, 591, 591, 594, 594, 597]}}, "density_of_states": {"bin_width_cm-1": 40, "percent_of_modes": [0, 1, 5, 7, 11, 12, 15, 20, 8, 1, 0, 0, 4, 3, 14]}, "mean_frequency_cm-1": 309, "mean_frequency_by_element_cm-1": {"V": 252, "C": 527}, "debye_temperature_of_the_mean_frequency_K": 592, "widest_gap_cm-1": 115, "branch_groups": [{"branches": 69, "range_cm-1": [0, 372], "kinetic_energy_percent": {"V": 97}}, {"branches": 6, "range_cm-1": [487, 536], "kinetic_energy_percent": {"C": 84, "V": 16}}, {"branches": 12, "range_cm-1": [571, 599], "kinetic_energy_percent": {"C": 91}}], "zero_point_energy_meV_per_atom": 57.4, "vibrational_free_energy_meV_per_atom": {"50 K": 57, "100 K": 56, "200 K": 48, "298 K": 31, "600 K": -59, "1000 K": -236}, "vibrational_entropy_J_per_K_mol_atoms": {"50 K": 0.7, "100 K": 4.0, "200 K": 12.8, "298 K": 20.3, "600 K": 35.9, "1000 K": 48.2}, "isochoric_heat_capacity_J_per_K_mol_atoms": {"50 K": 2.0, "100 K": 8.4, "200 K": 16.8, "298 K": 20.4, "600 K": 23.6, "1000 K": 24.5}, "isochoric_specific_heat_at_298_K_J_per_g_K": 0.476, "mean_on_site_force_constant_N_per_m": {"V": 214, "C": 205}, "rms_displacement_along_one_axis_at_298_K_Å": {"V": 0.063, "C": 0.068}, "rms_displacement_along_one_axis_at_0_K_Å": {"V": 0.039, "C": 0.054}}, "ground_state": {"method": "r²SCAN", "program": "dft", "energy_above_hull_meV_per_atom": 17, "magnetic_order": "antiferromagnetic", "kind_of_order_is_decided_in_this_method": false}, "notes_on_the_results": {"notes": ["Those differ slightly, which adds to the error of any difference between the runs, and can by itself fail a check.", "The zone's boundary is listed only where a wave doubles the cell. The softest mode there has 99% of its kinetic energy on V, and moves the atoms mostly across the wavevector. V moves furthest.", "The forces are those of its calculated antiferromagnetic order at 0 K.", "The remaining notes are on the crystal's structure and ground state.", "The magnetic order is undecided, since the lowest states are too close to rank with confidence. DFT often gives a metal weak moments that the real one lacks, so this one's may not be real."]}, "run_times": {"this_property": ["r²SCAN single point (29 atoms, 8×8×8 k-mesh, spin-polarised): 2.4 min on 16 vCPUs (Intel Xeon).", "r²SCAN single point, 6 runs (29 atoms, 8×8×8 k-mesh, spin-polarised): 37 to 59 min each on 16 vCPUs, summing to 4.5 h.", "r²SCAN single point, 19 runs (58 atoms, 256 k-points, spin-polarised): 58 min to 2.1 h each on 32 vCPUs, summing to 29 h.", "phonopy, phonon spectrum and thermal properties from given force constants (29 atoms): 2 s on 4 vCPUs (AMD EPYC).", "phonopy, phonon density of states from given force constants (29 atoms): 2 s on 4 vCPUs (AMD EPYC).", "phonopy, phonon dispersion from given force constants (29 atoms): 2 s on 4 vCPUs (AMD EPYC).", "Together these used 1010 vCPU-hours."]}}